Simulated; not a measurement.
{"formula": "Fr2AgSbCl6", "space_group": "Fm-3m", "property": "band gap", "method": {"name": "HSE06, without phonons or spin–orbit coupling, but for the values that name the coupling", "program": "dft", "known_error": "In our tests on 80 compounds of Cu or Ag, HSE06 missed the measured gap by 0.35 eV on average, and was usually too narrow."}, "notes": ["HSE06's band edges were sought on its k-mesh, at points where the ground state's bands lie at or near their edges, and where its own levels pointed to a narrower gap. So a place that symmetry doesn't fix is usually taken from those bands, and is only rough.", "The change that spin–orbit coupling makes to the gap is from HSE06 made self-consistent with it.", "Coordinates of k are in the reciprocal axes of the conventional cell.", "The remaining notes are on the crystal's structure and ground state.", "Nearly all the compounds of Fr from which the hull is built are copies of like elements' compounds, so a missing competing phase is likelier than usual."], "structure": {"cell": {"a": 10.664}, "sites": [["Fr", "8c", 0.25, 0.25, 0.25], ["Ag", "4a", 0, 0, 0], ["Sb", "4b", 0.5, 0.5, 0.5], ["Cl", "24e", 0.2516, 0, 0]], "relaxed_in": "r²SCAN+rVV10", "starting_structure": "a guess, made by putting other elements into another crystal's structure, with its cell estimated from like compounds, by learned potentials and a fit to DFT's volumes"}, "values": {"band_gap_eV": 2.18, "gap_type": "indirect", "valence_top_at": "X", "conduction_bottom_at": "L", "least_direct_gap_eV": 3.27, "least_direct_gap_at": "near k = (0.78, 0.44, 0.22)", "band_gap_with_spin_orbit_eV": 2.13, "least_direct_gap_with_spin_orbit_eV": 3.19}, "ground_state": {"method": "r²SCAN+rVV10", "program": "dft", "energy_above_hull_meV_per_atom": 0, "band_gap_eV": 1.59, "band_gap_with_spin_orbit_eV": 1.54, "magnetic_order": "none"}, "run_times": {"this_property": ["HSE06 single point with band energies, 2 runs (10 atoms): 13 s (16 k-points, bands at 2 k-points) and 28 s (3×3×3 k-mesh, bands at 4 k-points) on 16 vCPUs (Intel Xeon).", "HSE06+SOC single point with band energies (10 atoms, 16 k-points, bands at 2 k-points): 3.9 min on 32 vCPUs (Intel Xeon).", "Together these used 2.2 vCPU-hours."]}}